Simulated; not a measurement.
{"material": "Cmcm TaB(001) on P2₁2₁2₁ Ag₂GeO₃(011)", "family": "metals on semiconductors and insulators", "design": {"substrate": "Ag2GeO3", "film": "TaB", "fit": 1}, "method": "One abrupt interface between two stoichiometric slabs in vacuum, at 0 K, with the film strained to the substrate. Each crystal was relaxed beforehand in r²SCAN+rVV10 in VASP. The learned potential PET-MAD ranked its faces and endings, and with D3 chose the arrangement, and but for a ferromagnet set the film's thinning and inner displacements and each slab's far face, which DFT holds as they are. r²SCAN+rVV10 in our DFT code (PAW, 480 eV, dipole correction) relaxed up to 6 Å on each side of the interface, and the same atoms of each slab alone, for up to three pairs of endings. The values are those of the pair with the highest work of separation less what its two cuts cost in the potential. Band edges are those of the unstrained bulk crystals in HSE06, plus any spin–orbit shift from r²SCAN in VASP, lined up by the atoms' potentials in each slab's middle, and followed to the interface along any field there.", "check_against_measurements": {"summary": "The barriers were compared with published measurements on 249 pairs, whatever face was measured and with a pair's two barriers related by its measured gap, and were 0.45 eV off for electrons and 0.53 for holes (root mean square), with the largest misses on wide gaps. Their differences between two substrates under one metal beat predicting none, though for electrons only narrowly without the gaps of over 5 eV, but those between two metals on one substrate didn't: they were 0.44 eV off against 0.38, though 70% of those measured at 0.2 eV or more had the right sign. The works were compared with those of 62 pairs, mostly from liquid drops on ceramics or glass and then raised by 28% (the median by which the solid metals' calculated surface energies exceed their liquids' measured surface tensions), and were 0.76 J/m² too high on average, most of all on nitrides, SiC and diamond, and their differences were worse than predicting none (1.04 against 0.54 J/m²). The dipole is unchecked. Where two metals' barriers were calculated to differ by 0.65 eV or more, the measured difference was typically a third of that, so a ranking of metals is the calculation's, and may not hold in real contacts. The 25 electron barriers that were calculated at 0.6 eV or less, with 1.5 eV or more for holes, were 0.5 eV too low on average. About a fifth of the library was added after this comparison: most of its magnets, ordered alloys and semimetals, every crystal of over 24 atoms, and those with Pr, Nd or a noble gas. Eleven electron barriers with those metals, seven of them Cr's, were then 0.77 eV off, or 0.43 without Cr on BN, which was 2.2 eV too low. Three more were stopped unfinished.", "properties": {"electron barrier": {"bar": "missed, with an error in a change of substrate of 0.63 eV, against a bar of 0.40 and 1.31 for predicting no change", "least_change_taken_as_resolved": "0.65 eV"}, "hole barrier": {"bar": "missed, with an error in a change of substrate of 0.80 eV, against a bar of 0.40 and 1.71 for predicting no change", "least_change_taken_as_resolved": "0.8 eV"}}, "failed": {"a barrier's change between two metals on one substrate": "an error of 0.44 eV, against a bar of 0.40 and 0.38 for predicting no change", "work of separation": "an error in a change of 1.04 J/m², against a bar of 0.45 and 0.54 for predicting no change"}}, "known_limit": "An outer plane is only partly filled on Ag₂GeO₃(011) (which keeps Ag of a plane of Ag₂). Such a face's bare levels may be far from a real surface's, and so may the line-up where the crystals hardly bond. Against measurements of liquid metals on crystals with a gap, this method's works of separation did worse than predicting no change. They are those of ideal, clean faces, and can be many times the measured ones, above all on diamond, SiC and nitrides. Where a line on other endings gives only their values, their warnings weren't printed. Such an ending may have a field, charge in its bands, next to no gap or rearranged atoms, as about half of those in a test of junctions did.", "warnings": ["Nothing tests whether the two crystals would react, or whether this interface could be grown. Other faces, endings or oxygen contents can give very different values."], "caution": "Some of these results are doubtful; see the notes after them.", "substrate": {"formula": "Ag2GeO3", "space_group": "P2_12_12_1", "lattice_lengths_A": [4.652, 6.931, 10.489], "face": "(011)", "cells_in_the_ending": 1, "outer_planes_before_relaxing": "Ag, AgO at 0.6 Å, O₂ at 1.1 Å, Ag at 1.4 Å", "hse06_gap_eV": 1.24, "spin_orbit_coupling_included": true, "bare_ionisation_energy_eV": 6.29, "bare_electron_affinity_eV": 5.05}, "film": {"formula": "TaB", "space_group": "Cmcm", "lattice_lengths_A": [3.273, 8.664, 3.15], "face": "(001)", "cells_in_the_ending": 1, "outer_planes_before_relaxing": "TaB, TaB at 1.6 Å", "bare_work_function_eV": 3.7}, "fit": "4 cells of TaB(001) on 1 of Ag₂GeO₃(011), with [1-10] along [100], in 58.5 Å² and 160 atoms; the film is strained by +2.6% and +0.5% in the plane and −0.8% along its normal", "values": {"electron_barrier_eV": -0.25, "hole_barrier_eV": 1.49, "work_of_separation_J_per_m2": 3.19, "shortest_distance_across_A": 1.97, "interface_dipole_eV": -1.11}, "standard_errors": {"work_of_separation_J_per_m2": 0.01, "electron_barrier_eV": 0.25, "hole_barrier_eV": 0.25, "interface_dipole_eV": 0.04, "shortest_distance_across_A": 0.02}, "definitions": {"electron_barrier_eV": "The substrate's conduction edge less the Fermi level.", "hole_barrier_eV": "The Fermi level less the substrate's valence edge.", "work_of_separation_J_per_m2": "The energy to part the interface into two relaxed slabs, with the film still strained.", "shortest_distance_across_A": "The shortest distance between an atom of the substrate and one of the film.", "interface_dipole_eV": "How far joining raises the film's levels against the substrate's, from where a common vacuum level puts them.", "standard_errors": "Rough allowances for tied endings, a field in a slab or charge in r²SCAN's bands. They aren't statistical, and leave out the method's own error."}, "search": ["the learned potential PET-MAD, with D3's dispersion, relaxed 96 placings of 3 pairs of endings, and has a work of separation of 3.25 J/m² for this one", "Ag₂GeO₃ ends, before relaxing and in one cell of its face, in Ag, AgO at 0.6 Å, O₂ at 1.1 Å, Ag at 1.4 Å", "TaB ends, before relaxing and in one cell of its face, in TaB, TaB at 1.6 Å"], "other_endings": ["in the same DFT with Ag₂GeO₃ ending in Ag, Ag at 0.5 Å, O at 1.2 Å, O₂ at 1.6 Å, which ranks 0.05 J/m² behind: electron barrier −0.31 eV, hole barrier 1.55 eV, dipole −1.03 eV and work of separation 3.16 J/m²", "in the same DFT with Ag₂GeO₃ ending in Ag, Ag at 0.5 Å, O at 1.2 Å, O₂ at 1.6 Å, which ranks 0.16 J/m² behind: electron barrier −0.17 eV, hole barrier 1.41 eV, dipole −0.40 eV and work of separation 3.05 J/m²", "another pair of endings ties with the first, in this ranking or in the potential's alone, so its values could have come first"], "bonding": "shortest distance across 1.97 Å (Ta–O, the film's atom first); contacts within 1.17 times their covalent radii and 0.7 Å of both atoms' shortest: Ta–O 5.1 per nm² at 1.97–2.01 Å, B–Ag 6.8 per nm² at 2.18–2.60 Å, Ta–Ag 5.1 per nm² at 2.73–3.08 Å", "structure": {"cell_A": [[4.652, 0.0, 0.0], [0.0, 12.572, 0.0], [0.0, 0.0, 48.0]], "symbols": "Ag Ag O O O Ag Ge O Ag O Ge O O Ge O Ag O Ge Ag O O O Ag Ag Ag Ag O O O Ag Ge O Ag O Ge O O Ge O Ag O Ge Ag O O O Ag Ag Ag Ag O O O Ag Ge O Ag O Ge O O Ge O Ag O Ge Ag O O O Ag Ag Ag Ag O O O Ag Ge O Ag O Ge O O Ge O Ag O Ge Ag O O O Ag Ag Ta B Ta B Ta B Ta B Ta B Ta B Ta B Ta B Ta B Ta B Ta B Ta B Ta B Ta B Ta B Ta B Ta B Ta B Ta B Ta B Ta B Ta B Ta B Ta B Ta B Ta B Ta B Ta B Ta B Ta B Ta B Ta B", "substrate_atoms": 96, "positions_from_the_learned_potential_A": [[0.37, 7.54, 6.72], [4.45, 2.34, 6.83], [4.19, 12.02, 6.82], [1.03, 9.47, 6.93], [0.35, 5.51, 6.92], [2.63, 0.51, 7.63], [0.16, 10.71, 7.75], [3.23, 3.9, 8.16], [2.47, 7.94, 8.25], [1.3, 1.93, 8.47], [4.41, 5.2, 8.5], [1.28, 11.47, 8.95], [3.65, 9.9, 8.89], [2.09, 3.23, 9.33], [3.69, 6.48, 9.47], [4.49, 0.91, 9.87], [0.92, 4.5, 9.68], [2.45, 10.63, 9.98], [0.42, 7.95, 10.32], [2.88, 2.67, 10.76], [3.24, 11.9, 10.89], [1.73, 9.46, 11.03], [2.41, 6.06, 11.34], [1.9, 0.74, 11.84], [4.23, 3.88, 11.87], [0.09, 11.12, 12.33], [3.96, 7.63, 12.56], [0.93, 5.25, 12.89], [0.69, 2.04, 13.02], [2.75, 9.23, 13.29], [0.11, 6.58, 13.68], [3.37, 0.17, 13.94], [2.24, 3.74, 13.99], [1.4, 10.7, 14.16], [4.55, 1.42, 14.42], [1.29, 7.52, 14.64], [3.61, 5.85, 14.85], [2.22, 11.95, 15.07], [3.72, 2.67, 15.34], [4.56, 9.64, 15.5], [1.04, 0.63, 15.55], [2.43, 6.79, 15.81], [0.42, 4.15, 16.2], [3.01, 11.34, 16.47], [3.25, 8.12, 16.6], [1.64, 5.74, 16.93], [2.41, 2.25, 17.16], [1.9, 9.49, 17.62], [4.23, 0.06, 17.65], [0.09, 7.3, 18.11], [3.96, 3.81, 18.34], [0.93, 1.43, 18.67], [0.69, 10.79, 18.8], [2.75, 5.41, 19.07], [0.11, 2.76, 19.46], [3.37, 8.92, 19.72], [2.24, 12.49, 19.77], [1.4, 6.88, 19.94], [4.55, 10.17, 20.2], [1.29, 3.7, 20.42], [3.61, 2.03, 20.63], [2.22, 8.13, 20.85], [3.72, 11.42, 21.12], [4.56, 5.81, 21.28], [1.04, 9.38, 21.33], [2.43, 2.97, 21.59], [0.42, 0.33, 21.98], [3.01, 7.51, 22.26], [3.25, 4.3, 22.38], [1.64, 1.92, 22.71], [2.41, 11.0, 22.94], [1.9, 5.67, 23.4], [4.23, 8.81, 23.44], [0.12, 3.47, 24.0], [3.84, 0.11, 24.19], [0.85, 10.27, 24.52], [0.89, 7.11, 24.57], [2.49, 1.83, 24.77], [0.03, 11.62, 25.24], [3.69, 5.24, 25.69], [2.36, 8.9, 25.53], [1.93, 3.15, 26.62], [0.13, 6.62, 26.03], [1.24, 0.05, 26.17], [3.65, 11.02, 26.59], [2.61, 4.71, 26.98], [3.92, 7.9, 26.83], [4.43, 2.16, 26.58], [1.35, 5.96, 27.19], [2.36, 11.94, 27.35], [4.36, 9.35, 28.74], [3.58, 4.54, 28.44], [2.92, 0.72, 28.3], [1.59, 10.77, 28.39], [2.26, 7.66, 28.4], [1.41, 2.66, 28.79], [0.58, 12.55, 41.28], [3.14, 11.55, 41.23], [2.92, 0.86, 39.82], [0.55, 1.78, 39.73], [0.64, 12.52, 38.2], [3.04, 11.59, 38.19], [2.92, 0.86, 36.63], [0.52, 1.79, 36.63], [0.64, 12.53, 35.06], [3.05, 11.59, 35.08], [2.93, 0.87, 33.49], [0.52, 1.79, 33.51], [0.68, 12.52, 31.89], [3.04, 11.6, 31.99], [3.05, 0.76, 30.31], [0.42, 1.81, 30.5], [4.07, 9.41, 41.28], [1.98, 8.41, 41.23], [1.76, 10.29, 39.82], [4.04, 11.21, 39.73], [4.13, 9.38, 38.2], [1.88, 8.45, 38.19], [1.76, 10.29, 36.63], [4.01, 11.21, 36.63], [4.13, 9.38, 35.07], [1.88, 8.45, 35.07], [1.77, 10.29, 33.5], [4.02, 11.22, 33.52], [4.15, 9.38, 31.88], [1.84, 8.46, 31.95], [1.86, 10.32, 30.33], [3.98, 11.24, 30.52], [2.91, 6.26, 41.28], [0.81, 5.26, 41.23], [0.6, 7.15, 39.82], [2.88, 8.07, 39.73], [2.96, 6.24, 38.2], [0.72, 5.3, 38.19], [0.6, 7.15, 36.63], [2.84, 8.07, 36.63], [2.95, 6.24, 35.07], [0.71, 5.3, 35.09], [0.58, 7.14, 33.52], [2.83, 8.08, 33.51], [2.93, 6.21, 31.92], [0.64, 5.29, 32.03], [0.57, 7.09, 30.49], [2.8, 8.06, 30.49], [1.74, 3.12, 41.28], [4.3, 2.12, 41.23], [4.09, 4.0, 39.82], [1.72, 4.92, 39.73], [1.8, 3.09, 38.2], [4.21, 2.16, 38.19], [4.09, 4.0, 36.63], [1.68, 4.93, 36.63], [1.79, 3.09, 35.07], [4.21, 2.16, 35.07], [4.06, 3.99, 33.51], [1.66, 4.93, 33.53], [1.79, 3.09, 31.87], [4.16, 2.2, 31.94], [4.05, 4.09, 30.29], [1.51, 4.99, 30.54]], "relaxed_positions_A": [[0.37, 7.54, 6.72], [4.45, 2.34, 6.83], [4.19, 12.02, 6.82], [1.03, 9.47, 6.93], [0.35, 5.51, 6.92], [2.63, 0.51, 7.63], [0.16, 10.71, 7.75], [3.23, 3.9, 8.16], [2.47, 7.94, 8.25], [1.3, 1.93, 8.47], [4.41, 5.2, 8.5], [1.28, 11.47, 8.95], [3.65, 9.9, 8.89], [2.09, 3.23, 9.33], [3.69, 6.48, 9.47], [4.49, 0.91, 9.87], [0.92, 4.5, 9.68], [2.45, 10.63, 9.98], [0.42, 7.95, 10.32], [2.88, 2.67, 10.76], [3.24, 11.9, 10.89], [1.73, 9.46, 11.03], [2.41, 6.06, 11.34], [1.9, 0.74, 11.84], [4.23, 3.88, 11.87], [0.09, 11.12, 12.33], [3.96, 7.63, 12.56], [0.93, 5.25, 12.89], [0.69, 2.04, 13.02], [2.75, 9.23, 13.29], [0.11, 6.58, 13.68], [3.37, 0.17, 13.94], [2.24, 3.74, 13.99], [1.4, 10.7, 14.16], [4.55, 1.42, 14.42], [1.29, 7.52, 14.64], [3.61, 5.85, 14.85], [2.22, 11.95, 15.07], [3.72, 2.67, 15.34], [4.56, 9.64, 15.5], [1.04, 0.63, 15.55], [2.43, 6.79, 15.81], [0.42, 4.15, 16.2], [3.01, 11.34, 16.47], [3.25, 8.12, 16.6], [1.64, 5.74, 16.93], [2.41, 2.25, 17.16], [1.9, 9.49, 17.62], [4.23, 0.06, 17.65], [0.09, 7.3, 18.11], [3.96, 3.81, 18.34], [0.93, 1.43, 18.67], [0.69, 10.79, 18.8], [2.75, 5.41, 19.07], [0.11, 2.76, 19.46], [3.37, 8.92, 19.72], [2.24, 12.49, 19.77], [1.4, 6.88, 19.94], [4.55, 10.17, 20.2], [1.29, 3.7, 20.42], [3.61, 2.03, 20.63], [2.22, 8.13, 20.85], [3.72, 11.42, 21.12], [4.56, 5.81, 21.28], [1.04, 9.38, 21.33], [2.43, 2.97, 21.59], [0.42, 0.33, 21.98], [3.01, 7.51, 22.26], [3.25, 4.3, 22.38], [1.64, 1.92, 22.71], [2.41, 11.0, 22.94], [1.9, 5.67, 23.4], [4.23, 8.81, 23.44], [0.13, 3.43, 24.03], [3.84, 0.05, 24.16], [0.87, 10.24, 24.53], [0.92, 7.14, 24.56], [2.52, 1.79, 24.78], [0.04, 11.59, 25.24], [3.74, 5.22, 25.64], [2.38, 8.85, 25.55], [1.97, 3.12, 26.65], [0.16, 6.61, 26.01], [1.21, 0.02, 26.18], [3.62, 10.98, 26.56], [2.66, 4.68, 26.94], [3.98, 7.87, 26.87], [4.46, 2.13, 26.64], [1.42, 5.94, 27.14], [2.35, 11.91, 27.35], [4.28, 9.39, 28.81], [3.66, 4.59, 28.4], [2.95, 0.69, 28.27], [1.61, 10.7, 28.37], [2.25, 7.6, 28.4], [1.47, 2.74, 28.84], [0.54, 12.56, 41.26], [3.1, 11.56, 41.21], [2.88, 0.87, 39.8], [0.51, 1.79, 39.71], [0.6, 12.53, 38.18], [3.0, 11.6, 38.17], [2.88, 0.87, 36.61], [0.48, 1.8, 36.61], [0.6, 12.55, 35.05], [3.02, 11.61, 35.06], [2.9, 0.87, 33.47], [0.49, 1.81, 33.5], [0.65, 12.54, 31.88], [2.99, 11.62, 31.97], [3.02, 0.78, 30.29], [0.37, 1.82, 30.48], [4.03, 9.42, 41.26], [1.94, 8.42, 41.21], [1.72, 10.3, 39.8], [4.0, 11.22, 39.71], [4.09, 9.39, 38.18], [1.84, 8.46, 38.17], [1.72, 10.3, 36.61], [3.97, 11.23, 36.61], [4.09, 9.4, 35.05], [1.85, 8.46, 35.06], [1.74, 10.3, 33.49], [3.99, 11.24, 33.51], [4.12, 9.41, 31.88], [1.8, 8.49, 31.93], [1.83, 10.34, 30.32], [3.95, 11.27, 30.51], [2.87, 6.27, 41.26], [0.77, 5.28, 41.21], [0.56, 7.16, 39.8], [2.84, 8.08, 39.71], [2.92, 6.25, 38.18], [0.68, 5.32, 38.17], [0.56, 7.16, 36.61], [2.8, 8.08, 36.61], [2.92, 6.26, 35.05], [0.68, 5.31, 35.07], [0.56, 7.15, 33.5], [2.81, 8.1, 33.5], [2.9, 6.22, 31.91], [0.62, 5.3, 32.0], [0.55, 7.1, 30.48], [2.76, 8.09, 30.48], [1.7, 3.13, 41.26], [4.26, 2.13, 41.21], [4.05, 4.01, 39.8], [1.68, 4.93, 39.71], [1.76, 3.1, 38.18], [4.17, 2.17, 38.17], [4.05, 4.02, 36.61], [1.64, 4.94, 36.61], [1.75, 3.11, 35.05], [4.18, 2.17, 35.06], [4.04, 3.99, 33.49], [1.63, 4.94, 33.52], [1.76, 3.11, 31.86], [4.12, 2.21, 31.93], [4.04, 4.11, 30.27], [1.51, 4.99, 30.52]], "largest_force_eV_per_A": 0.068}, "notes_on_the_results": {"warnings": ["The Fermi level has reached r²SCAN's own conduction band, whose carriers hold it back, so the barriers are less sure. The edges are read just behind the relaxed atoms.", "A negative barrier's size isn't reliable, since the edges were corrected after the charge had settled, and the k-mesh misses the band's extremum. It means that there is little or no barrier, and that the other is about the gap.", "The interface has rearranged, moving an atom of Ag in Ag₂GeO₃ by 1.3 Å. The work includes that, and another search could end elsewhere."]}, "run_times": ["structure search with the learned potential PET-MAD and D3 (160 atoms): 851 s on 16 vCPUs (AMD EPYC).", "r²SCAN+rVV10 potentials and edges of a bulk crystal in our DFT code (24 atoms): 10 s on 16 vCPUs (AMD EPYC).", "HSE06 band edges of a bulk crystal in our DFT code (24 atoms): 21 s on 60 vCPUs (AMD EPYC).", "r²SCAN+rVV10 relaxation of a slab in our DFT code, 7 runs (64 to 160 atoms): 65 to 1,606 s each on 16 vCPUs (AMD EPYC).", "r²SCAN+rVV10 single point of a slab in our DFT code, 3 runs (160 atoms): 339 to 364 s each on 60 vCPUs (AMD EPYC).", "r²SCAN+rVV10 single point of a slab in our DFT code, 4 runs (64 to 96 atoms): 54 to 364 s each on 16 vCPUs (AMD EPYC)."]}